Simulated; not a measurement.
{"material": "Pmmn Cu₃Sn(100) on Cmc2₁ Gd₃GaO₆(110)", "family": "metals on semiconductors and insulators", "design": {"substrate": "Gd3GaO6", "film": "Cu3Sn", "fit": 1}, "method": "One abrupt interface between two stoichiometric slabs in vacuum, at 0 K, with the film strained to the substrate. Indices are on the axes of each space group's standard setting. Each crystal was relaxed beforehand in r²SCAN+rVV10 in VASP. The learned potential PET-MAD ranked its faces and endings, and with D3 chose the arrangement, and but for magnetic metals and some other magnets set the film's thinning and inner displacements and each slab's far face, which DFT holds as they are. r²SCAN+rVV10 in our DFT code (PAW, 480 eV, dipole correction) relaxed up to 6 Å on each side of the interface, and the same atoms of each slab alone, for up to three pairs of endings. The values are those of the pair with the highest work of separation less the cost of its two cuts, which is the potential's less what the bare slabs gain in DFT. Band edges are those of the unstrained bulk crystals in HSE06, plus any spin–orbit shift from r²SCAN in VASP, lined up by the atoms' potentials in each slab's middle, and followed to the interface along any field there.", "check_against_measurements": {"summary": "The barriers were compared with published measurements on 249 pairs, whatever face was measured and with a pair's two barriers related by its measured gap, and were 0.45 eV off for electrons and 0.53 for holes (root mean square), with the largest misses on wide gaps. Their differences between two substrates under one metal beat predicting none, though for electrons only narrowly without the gaps of over 5 eV, but those between two metals on one substrate didn't: they were 0.44 eV off against 0.38, though 70% of those measured at 0.2 eV or more had the right sign. The works were compared with those of 62 pairs, mostly from liquid drops on ceramics or glass and then raised by 28% (the median by which the solid metals' calculated surface energies exceed their liquids' measured surface tensions), and were 0.76 J/m² too high on average, most of all on nitrides, SiC and diamond, and their differences were worse than predicting none (1.04 against 0.54 J/m²). The dipole is unchecked. Where two metals' barriers were calculated to differ by 0.65 eV or more, the measured difference was typically a third of that, so a ranking of metals is the calculation's, and may not hold in real contacts. The 25 electron barriers that were calculated at 0.6 eV or less, with 1.5 eV or more for holes, were 0.5 eV too low on average. About a fifth of the library was added after this comparison: most of its magnets, ordered alloys and semimetals, every crystal of over 24 atoms, and those with Pr, Nd or a noble gas. Eleven electron barriers with those metals, seven of them Cr's, were then 0.77 eV off, or 0.43 without Cr on BN, which was 2.2 eV too low. Three more were stopped unfinished.", "properties": {"electron barrier": {"bar": "missed, with an error in a change of substrate of 0.63 eV, against a bar of 0.40 and 1.31 for predicting no change", "least_change_taken_as_resolved": "0.65 eV"}, "hole barrier": {"bar": "missed, with an error in a change of substrate of 0.80 eV, against a bar of 0.40 and 1.71 for predicting no change", "least_change_taken_as_resolved": "0.8 eV"}}, "failed": {"a barrier's change between two metals on one substrate": "an error of 0.44 eV, against a bar of 0.40 and 0.38 for predicting no change", "work of separation": "an error in a change of 1.04 J/m², against a bar of 0.45 and 0.54 for predicting no change"}}, "known_limit": "Against measurements of liquid metals on crystals with a gap, this method's works of separation did worse than predicting no change. They are those of ideal, clean faces, and can be many times the measured ones, above all on diamond, SiC and nitrides. Where our DFT code holds a lanthanide's 4f shell in the core, it uses pslibrary's PAW files with an added f projector. That projector was set by agreement with VASP, so a repeat in VASP isn't wholly independent.", "warnings": ["The 4f electrons of Gd are held in the core, as for a trivalent atom, by pslibrary's PAW files with an added f projector that was set by agreement with VASP.", "Nothing tests how far the two crystals would react in time, or whether this interface could be grown. Other faces, endings or oxygen contents can give very different values."], "substrate": {"formula": "Gd3GaO6", "space_group": "Cmc2_1", "lattice_lengths_A": [8.907, 11.164, 5.448], "face": "(110)", "cells_in_the_ending": 1, "outer_planes_before_relaxing": "O, GdO at 0.4 Å, GaO at 1.2 Å, GdO at 1.9 Å", "on_the_relaxed_bare_face": "each element's outermost atom lies at a depth of 0.0 Å for O, 0.2 Å for Gd and 0.7 Å for Ga", "hse06_gap_eV": 5.33, "r2scan_rvv10_gap_without_spin_orbit_coupling_eV": 4.24, "spin_orbit_coupling_included": true, "bare_ionisation_energy_eV": 6.17, "bare_electron_affinity_eV": 0.85}, "film": {"formula": "Cu3Sn", "space_group": "Pmmn", "lattice_lengths_A": [4.282, 5.459, 4.757], "face": "(100)", "cells_in_the_ending": 1, "outer_planes_before_relaxing": "Cu₃Sn, Cu₃Sn at 2.1 Å", "on_the_relaxed_bare_face": "each element's outermost atom lies at a depth of 0.0 Å for Sn and 0.3 Å for Cu", "note": "The lattice lengths are the unstrained crystal's, and the bare levels the strained film's.", "bare_work_function_eV": 4.75}, "fit": "3 cells of Cu₃Sn(100) on 2 of Gd₃GaO₆(110), with [010] along [001], in 77.8 Å² and 192 atoms; the film is strained by +0.1% and −0.2% in the plane and +0.3% along its normal", "values": {"electron_barrier_eV": 2.25, "hole_barrier_eV": 3.08, "work_of_separation_J_per_m2": 0.91, "shortest_distance_across_A": 2.07, "interface_dipole_eV": 1.65}, "standard_errors": {}, "definitions": {"electron_barrier_eV": "The substrate's conduction edge less the Fermi level.", "hole_barrier_eV": "The Fermi level less the substrate's valence edge.", "work_of_separation_J_per_m2": "The energy to part the interface into two relaxed slabs, with the film still strained.", "shortest_distance_across_A": "The shortest distance between an atom of the substrate and one of the film.", "interface_dipole_eV": "How far joining raises the film's levels against the substrate's, from where a common vacuum level puts them."}, "search": ["the learned potential PET-MAD, with D3's dispersion, relaxed 32 placings, and has a work of separation of 1.05 J/m² for this one", "Gd₃GaO₆ ends, before relaxing and in one cell of its face, in O, GdO at 0.4 Å, GaO at 1.2 Å, GdO at 1.9 Å", "Cu₃Sn ends, before relaxing and in one cell of its face, in Cu₃Sn, Cu₃Sn at 2.1 Å", "the potential has no spin, and was given Y in place of Gd"], "other_endings": [], "bonding": "shortest distance across 2.07 Å (Cu–O, the film's atom first); contacts within 1.17 times their covalent radii and 0.7 Å of both atoms' shortest: Cu–O 5.1 per nm² at 2.07–2.26 Å, Cu–Gd 3.9 per nm² at 2.82–3.20 Å, Sn–Gd 2.6 per nm² at 3.34–3.78 Å", "structure": {"cell_A": [[5.448, 0.0, 0.0], [0.0, 14.281, 0.0], [0.0, 0.0, 46.08]], "symbols": "O Gd O Ga O Gd O O Gd O O Gd O O Gd O Ga O Gd O O Gd O Ga O Gd O O Gd O O Gd O O Gd O Ga O Gd O O Gd O Ga O Gd O O Gd O O Gd O O Gd O Ga O Gd O O Gd O Ga O Gd O O Gd O O Gd O O Gd O Ga O Gd O O Gd O Ga O Gd O O Gd O O Gd O O Gd O Ga O Gd O O Gd O Ga O Gd O O Gd O O Gd O O Gd O Ga O Gd O Cu Cu Cu Sn Cu Cu Cu Sn Cu Cu Cu Sn Cu Cu Cu Sn Cu Cu Cu Sn Cu Cu Cu Sn Cu Cu Cu Sn Cu Cu Cu Sn Cu Cu Cu Sn Cu Cu Cu Sn Cu Cu Cu Sn Cu Cu Cu Sn Cu Cu Cu Sn Cu Cu Cu Sn Cu Cu Cu Sn Cu Cu Cu Sn Cu Cu Cu Sn Cu Cu Cu Sn", "substrate_atoms": 120, "positions_from_the_learned_potential_A": [[1.18, 6.86, 6.63], [0.46, 4.82, 6.91], [1.3, 2.86, 6.88], [0.49, 1.28, 7.37], [4.15, 1.4, 7.68], [2.95, 6.75, 8.26], [4.21, 4.8, 8.15], [1.55, 5.0, 8.72], [2.77, 3.04, 8.79], [1.46, 1.11, 9.04], [4.15, 6.88, 10.14], [0.01, 4.86, 10.32], [4.22, 2.96, 10.52], [1.49, 3.22, 10.81], [0.26, 1.37, 10.92], [1.31, 6.47, 11.53], [3.14, 6.65, 11.67], [4.1, 5.17, 12.28], [2.97, 3.18, 12.4], [3.89, 0.85, 12.74], [1.17, 1.53, 13.28], [0.24, 6.34, 13.62], [1.37, 4.36, 13.74], [0.41, 2.87, 14.35], [4.04, 3.08, 14.52], [2.97, 1.04, 15.09], [4.21, 6.31, 15.27], [1.48, 6.58, 15.49], [2.72, 4.66, 15.78], [1.37, 2.61, 15.94], [4.1, 1.36, 17.05], [5.44, 6.45, 17.21], [4.21, 4.53, 17.5], [1.48, 4.8, 17.71], [0.24, 2.93, 17.9], [1.32, 0.89, 18.47], [3.14, 1.1, 18.63], [4.1, 6.75, 19.24], [2.97, 4.77, 19.36], [3.89, 2.44, 19.7], [1.17, 3.12, 20.24], [0.24, 0.79, 20.58], [1.37, 5.94, 20.7], [0.4, 4.46, 21.27], [4.02, 4.65, 21.46], [2.96, 2.6, 22.03], [4.21, 0.75, 22.18], [1.49, 1.01, 22.44], [2.71, 6.26, 22.67], [1.39, 4.22, 22.82], [4.13, 2.85, 23.95], [0.04, 0.92, 24.15], [4.23, 6.13, 24.31], [1.46, 6.33, 24.72], [0.18, 4.41, 24.67], [1.34, 2.54, 25.23], [3.11, 2.66, 25.55], [4.04, 1.18, 26.17], [3.05, 6.3, 26.12], [3.78, 4.2, 26.34], [1.18, 14.0, 6.63], [0.46, 11.96, 6.91], [1.3, 10.0, 6.88], [0.49, 8.42, 7.37], [4.15, 8.54, 7.68], [2.95, 13.89, 8.26], [4.21, 11.94, 8.15], [1.55, 12.14, 8.72], [2.77, 10.18, 8.79], [1.46, 8.25, 9.04], [4.15, 14.02, 10.14], [0.01, 12.0, 10.32], [4.22, 10.1, 10.52], [1.49, 10.36, 10.81], [0.26, 8.51, 10.92], [1.31, 13.61, 11.53], [3.14, 13.79, 11.67], [4.1, 12.31, 12.28], [2.97, 10.32, 12.4], [3.89, 8.0, 12.74], [1.17, 8.67, 13.28], [0.24, 13.48, 13.62], [1.37, 11.5, 13.74], [0.41, 10.01, 14.35], [4.04, 10.22, 14.52], [2.97, 8.18, 15.09], [4.21, 13.45, 15.27], [1.48, 13.72, 15.49], [2.72, 11.8, 15.78], [1.37, 9.75, 15.94], [4.1, 8.5, 17.05], [5.44, 13.59, 17.21], [4.21, 11.67, 17.5], [1.48, 11.94, 17.71], [0.24, 10.07, 17.9], [1.32, 8.03, 18.47], [3.14, 8.24, 18.63], [4.1, 13.89, 19.24], [2.97, 11.91, 19.36], [3.89, 9.58, 19.7], [1.17, 10.26, 20.24], [0.24, 7.93, 20.58], [1.37, 13.08, 20.7], [0.4, 11.61, 21.27], [4.03, 11.78, 21.46], [2.96, 9.75, 22.04], [4.2, 7.9, 22.19], [1.48, 8.16, 22.46], [2.73, 13.39, 22.67], [1.4, 11.36, 22.83], [4.12, 10.02, 23.97], [0.01, 8.06, 24.16], [4.27, 13.27, 24.31], [1.52, 13.47, 24.74], [0.21, 11.56, 24.7], [1.33, 9.7, 25.29], [3.12, 9.84, 25.58], [3.93, 8.29, 26.18], [3.12, 13.45, 26.13], [3.9, 11.33, 26.41], [0.73, 2.15, 39.11], [2.13, 14.23, 39.11], [4.77, 14.24, 39.11], [3.45, 2.32, 39.45], [3.45, 13.48, 37.04], [2.14, 1.48, 37.06], [4.76, 1.48, 37.06], [0.73, 13.38, 37.04], [0.73, 2.13, 34.94], [2.11, 14.25, 34.92], [4.79, 14.25, 34.92], [3.45, 2.34, 34.88], [3.44, 13.56, 32.76], [2.08, 1.47, 32.76], [4.81, 1.48, 32.75], [0.71, 13.35, 32.87], [0.7, 2.24, 30.65], [1.97, 14.23, 30.77], [4.9, 14.25, 30.72], [3.46, 2.28, 30.47], [3.4, 13.66, 28.92], [1.87, 1.38, 28.57], [4.66, 1.43, 28.16], [0.66, 13.33, 28.41], [0.73, 6.91, 39.11], [2.13, 4.71, 39.11], [4.77, 4.72, 39.11], [3.45, 7.08, 39.45], [3.45, 3.95, 37.04], [2.14, 6.24, 37.06], [4.76, 6.24, 37.06], [0.73, 3.86, 37.04], [0.73, 6.89, 34.94], [2.11, 4.73, 34.92], [4.79, 4.73, 34.92], [3.45, 7.1, 34.88], [3.47, 3.98, 32.74], [2.08, 6.18, 32.81], [4.84, 6.17, 32.8], [0.74, 3.83, 32.82], [0.75, 6.97, 30.78], [2.12, 4.64, 30.68], [4.87, 4.65, 30.63], [3.49, 7.09, 30.71], [3.54, 4.12, 28.4], [2.01, 6.22, 28.76], [4.92, 6.25, 28.69], [0.8, 3.84, 28.36], [0.73, 11.67, 39.11], [2.13, 9.47, 39.11], [4.77, 9.48, 39.11], [3.45, 11.84, 39.45], [3.45, 8.72, 37.04], [2.14, 11.0, 37.06], [4.76, 11.0, 37.06], [0.73, 8.62, 37.04], [0.73, 11.65, 34.94], [2.11, 9.49, 34.92], [4.79, 9.49, 34.92], [3.45, 11.86, 34.88], [3.45, 8.83, 32.75], [2.04, 10.97, 32.77], [4.84, 10.96, 32.76], [0.72, 8.61, 32.81], [0.69, 11.71, 30.65], [2.09, 9.4, 30.62], [4.88, 9.46, 30.47], [3.44, 11.76, 30.66], [3.53, 8.56, 28.36], [1.93, 10.93, 28.61], [4.6, 10.98, 28.32], [0.8, 8.58, 28.27]], "relaxed_positions_A": [[1.18, 6.86, 6.63], [0.46, 4.82, 6.91], [1.3, 2.86, 6.88], [0.49, 1.28, 7.37], [4.15, 1.4, 7.68], [2.95, 6.75, 8.26], [4.21, 4.8, 8.15], [1.55, 5.0, 8.72], [2.77, 3.04, 8.79], [1.46, 1.11, 9.04], [4.15, 6.88, 10.14], [0.01, 4.86, 10.32], [4.22, 2.96, 10.52], [1.49, 3.22, 10.81], [0.26, 1.37, 10.92], [1.31, 6.47, 11.53], [3.14, 6.65, 11.67], [4.1, 5.17, 12.28], [2.97, 3.18, 12.4], [3.89, 0.85, 12.74], [1.17, 1.53, 13.28], [0.24, 6.34, 13.62], [1.37, 4.36, 13.74], [0.41, 2.87, 14.35], [4.04, 3.08, 14.52], [2.97, 1.04, 15.09], [4.21, 6.31, 15.27], [1.48, 6.58, 15.49], [2.72, 4.66, 15.78], [1.37, 2.61, 15.94], [4.1, 1.36, 17.05], [5.44, 6.45, 17.21], [4.21, 4.53, 17.5], [1.48, 4.8, 17.71], [0.24, 2.93, 17.9], [1.32, 0.89, 18.47], [3.14, 1.1, 18.63], [4.1, 6.75, 19.24], [2.97, 4.77, 19.36], [3.89, 2.44, 19.7], [1.17, 3.12, 20.24], [0.24, 0.79, 20.58], [1.37, 5.94, 20.7], [0.41, 4.46, 21.29], [4.04, 4.66, 21.49], [2.97, 2.62, 22.06], [4.22, 0.76, 22.23], [1.49, 1.0, 22.46], [2.71, 6.24, 22.73], [1.37, 4.21, 22.87], [4.13, 2.89, 24.01], [0.05, 0.93, 24.21], [4.24, 6.15, 24.4], [1.47, 6.33, 24.76], [0.2, 4.41, 24.8], [1.38, 2.51, 25.28], [3.14, 2.68, 25.62], [4.07, 1.21, 26.27], [3.03, 6.34, 26.23], [3.77, 4.21, 26.44], [1.18, 14.0, 6.63], [0.46, 11.96, 6.91], [1.3, 10.0, 6.88], [0.49, 8.42, 7.37], [4.15, 8.54, 7.68], [2.95, 13.89, 8.26], [4.21, 11.94, 8.15], [1.55, 12.14, 8.72], [2.77, 10.18, 8.79], [1.46, 8.25, 9.04], [4.15, 14.02, 10.14], [0.01, 12.0, 10.32], [4.22, 10.1, 10.52], [1.49, 10.36, 10.81], [0.26, 8.51, 10.92], [1.31, 13.61, 11.53], [3.14, 13.79, 11.67], [4.1, 12.31, 12.28], [2.97, 10.32, 12.4], [3.89, 8.0, 12.74], [1.17, 8.67, 13.28], [0.24, 13.48, 13.62], [1.37, 11.5, 13.74], [0.41, 10.01, 14.35], [4.04, 10.22, 14.52], [2.97, 8.18, 15.09], [4.21, 13.45, 15.27], [1.48, 13.72, 15.49], [2.72, 11.8, 15.78], [1.37, 9.75, 15.94], [4.1, 8.5, 17.05], [5.44, 13.59, 17.21], [4.21, 11.67, 17.5], [1.48, 11.94, 17.71], [0.24, 10.07, 17.9], [1.32, 8.03, 18.47], [3.14, 8.24, 18.63], [4.1, 13.89, 19.24], [2.97, 11.91, 19.36], [3.89, 9.58, 19.7], [1.17, 10.26, 20.24], [0.24, 7.93, 20.58], [1.37, 13.08, 20.7], [0.41, 11.6, 21.29], [4.05, 11.8, 21.48], [2.97, 9.76, 22.07], [4.21, 7.9, 22.24], [1.48, 8.15, 22.47], [2.73, 13.38, 22.73], [1.37, 11.36, 22.87], [4.12, 10.06, 24.03], [0.01, 8.08, 24.22], [4.28, 13.28, 24.4], [1.54, 13.47, 24.77], [0.24, 11.56, 24.82], [1.38, 9.67, 25.33], [3.15, 9.85, 25.66], [3.98, 8.33, 26.28], [3.12, 13.48, 26.25], [3.9, 11.34, 26.52], [0.74, 2.15, 39.24], [2.15, 14.23, 39.24], [4.78, 14.24, 39.24], [3.46, 2.32, 39.58], [3.47, 13.47, 37.17], [2.16, 1.48, 37.19], [4.77, 1.48, 37.19], [0.74, 13.38, 37.17], [0.74, 2.13, 35.07], [2.12, 14.25, 35.05], [4.8, 14.25, 35.05], [3.47, 2.33, 35.01], [3.46, 13.55, 32.86], [2.11, 1.47, 32.88], [4.83, 1.47, 32.88], [0.73, 13.34, 32.99], [0.72, 2.24, 30.79], [1.99, 14.23, 30.87], [4.94, 14.27, 30.83], [3.49, 2.3, 30.58], [3.45, 13.76, 29.04], [1.87, 1.4, 28.7], [4.71, 1.48, 28.24], [0.68, 13.34, 28.52], [0.74, 6.91, 39.24], [2.15, 4.71, 39.24], [4.78, 4.72, 39.24], [3.46, 7.08, 39.58], [3.47, 3.95, 37.17], [2.16, 6.24, 37.19], [4.77, 6.24, 37.19], [0.74, 3.86, 37.17], [0.74, 6.89, 35.07], [2.12, 4.73, 35.05], [4.8, 4.73, 35.05], [3.47, 7.09, 35.01], [3.47, 3.98, 32.85], [2.1, 6.17, 32.92], [4.85, 6.17, 32.92], [0.74, 3.83, 32.95], [0.75, 6.97, 30.9], [2.11, 4.64, 30.79], [4.87, 4.67, 30.74], [3.49, 7.1, 30.81], [3.55, 4.13, 28.5], [2.0, 6.21, 28.88], [4.94, 6.25, 28.8], [0.81, 3.84, 28.49], [0.74, 11.67, 39.24], [2.15, 9.47, 39.24], [4.78, 9.48, 39.24], [3.46, 11.84, 39.58], [3.47, 8.71, 37.17], [2.16, 11.0, 37.19], [4.77, 11.0, 37.19], [0.74, 8.62, 37.17], [0.74, 11.65, 35.07], [2.12, 9.49, 35.05], [4.8, 9.49, 35.05], [3.47, 11.86, 35.01], [3.47, 8.84, 32.88], [2.07, 10.97, 32.88], [4.84, 10.97, 32.88], [0.73, 8.61, 32.93], [0.69, 11.72, 30.77], [2.1, 9.42, 30.74], [4.87, 9.48, 30.62], [3.44, 11.78, 30.73], [3.54, 8.57, 28.48], [1.91, 10.93, 28.7], [4.65, 10.94, 28.41], [0.8, 8.57, 28.44]], "largest_force_eV_per_A": 0.011}, "run_times": ["structure search with the learned potential PET-MAD and D3 (192 atoms): 477 s on 16 vCPUs (AMD EPYC).", "r²SCAN+rVV10 potentials and edges of a bulk crystal in our DFT code (20 atoms): 8 s on 16 vCPUs (AMD EPYC).", "HSE06 band edges of a bulk crystal in our DFT code (20 atoms): 67 s on 60 vCPUs (AMD EPYC).", "r²SCAN+rVV10 relaxation of a slab in our DFT code, 4 runs (120 to 192 atoms): 917 to 5,396 s each on 16 vCPUs (AMD EPYC).", "r²SCAN+rVV10 single point of a slab in our DFT code, 2 runs (120 to 192 atoms): 277 to 3,060 s each on 16 vCPUs (AMD EPYC).", "r²SCAN+rVV10 relaxation of a slab in our DFT code (72 atoms): 155 s on 16 vCPUs (AMD EPYC).", "r²SCAN+rVV10 single point of a slab in our DFT code (72 atoms): 104 s on 16 vCPUs (AMD EPYC)."]}